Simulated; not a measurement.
{"material": "Pmc2₁ ScAlN₂(010) [wurtzite (10-10)] on I4/mmm Ba₂ZrS₄(001)", "family": "junctions of semiconductors and insulators", "design": {"substrate": "Ba2ZrS4", "film": "ScAlN2", "fit": 1}, "method": "One abrupt interface between two stoichiometric slabs in vacuum, at 0 K, with the film strained to the substrate. Indices are on the axes of each space group's standard setting. Each crystal was relaxed beforehand in r²SCAN+rVV10 in VASP. The learned potential PET-MAD ranked its faces and endings, and with D3 chose the arrangement, and but for magnetic metals and some other magnets set the film's thinning and inner displacements and each slab's far face, which DFT holds as they are. r²SCAN+rVV10 in our DFT code (PAW, 480 eV, dipole correction) relaxed up to 6 Å on each side of the interface, and the same atoms of each slab alone, for up to three pairs of endings. The values are those of the pair with the highest work of separation less the cost of its two cuts, which is the potential's less what the bare slabs gain in DFT. Band edges are those of the unstrained bulk crystals in HSE06, plus any spin–orbit shift from r²SCAN in VASP, lined up by the atoms' potentials in each slab's middle, and followed to the interface along any field there.", "check_against_measurements": {"summary": "The valence offsets were compared with published measurements on 103 pairs, whatever face was measured, and the conduction offsets on 40, many of them derived from measured gaps. They were 0.91 and 0.93 eV off (root mean square). Half of the valence offsets were within 0.38 eV, but 19 missed by over 1 eV, and the worst by 3.9 eV. Sorted afterwards, those with a face that is said to be made neutral by a partly filled plane, or with a warning of a field, did no better than predicting no change, and those with a gap of over 6 eV were about 1.2 eV off. The work and the dipole are unchecked. About a fifth of the library was added after this comparison: most of its magnets, ordered alloys and semimetals, every crystal of over 24 atoms, and those with Pr, Nd or a noble gas.", "properties": {"valence offset": {"bar": "missed, with a mean error in a change of 0.92 eV, against a bar of 0.35 and 1.76 for predicting no change", "least_change_taken_as_resolved": "0.95 eV"}, "conduction offset": {"bar": "missed, with a mean error in a change of 0.70 eV, against a bar of 0.35 and 1.42 for predicting no change", "least_change_taken_as_resolved": "0.95 eV"}}}, "known_limit": "Our DFT code often warns that a k-mesh, which is shifted off Γ, lacks the crystal's symmetry. For 107 bulk crystals with that warning, the HSE06 gaps were within 0.1 eV of VASP's. Its effect on the slabs is untested.", "warnings": ["Under this face, ScAlN₂'s ordered cell has planes with unlike shares of Sc and Al, where a random alloy's are alike. So its bare levels and the values belong to this ordering and ending, and needn't be the alloy's.", "ScAlN₂ is a small ordered cell, which stands for a crystal whose mixed atoms are usually disordered. Its gap and band edges may differ from a random one's by a few tenths of an eV.", "Nothing tests how far the two crystals would react in time, or whether this interface could be grown. Other faces, endings or oxygen contents can give very different values."], "caution": "Some of these results are doubtful; see the notes after them.", "substrate": {"formula": "Ba2ZrS4", "space_group": "I4/mmm", "lattice_lengths_A": [4.958, 4.958, 15.764], "face": "(001)", "cells_in_the_ending": 1, "outer_planes_before_relaxing": "S, Ba at 0.3 Å, ZrS₂ at 2.6 Å", "on_the_relaxed_bare_face": "each element's outermost atom lies at a depth of 0.0 Å for S, 0.4 Å for Ba and 2.5 Å for Zr", "hse06_gap_eV": 1.36, "r2scan_rvv10_gap_without_spin_orbit_coupling_eV": 0.9, "spin_orbit_coupling_included": true, "bare_ionisation_energy_eV": 4.93, "bare_electron_affinity_eV": 3.57}, "film": {"formula": "ScAlN2", "space_group": "Pmc2_1", "lattice_lengths_A": [3.322, 5.916, 4.934], "face": "(010)", "cells_in_the_ending": 1, "outer_planes_before_relaxing": "ScN, AlN at 1.0 Å, AlN at 2.8 Å", "on_the_relaxed_bare_face": "each element's outermost atom lies at a depth of 0.0 Å for Sc, 0.0 Å for N and 0.9 Å for Al", "note": "The lattice lengths are the unstrained crystal's, and the bare levels the strained film's.", "hse06_gap_eV": 4.21, "r2scan_rvv10_gap_without_spin_orbit_coupling_eV": 3.37, "spin_orbit_coupling_included": false, "bare_ionisation_energy_eV": 4.49, "bare_electron_affinity_eV": 0.28}, "fit": "3 cells of ScAlN₂(010) on 2 of Ba₂ZrS₄(001), with [001] along [010], in 49.2 Å² and 138 atoms; the film is strained by +0.5% and −0.5% in the plane and +0.0% along its normal", "values": {"valence_offset_eV": 0.81, "conduction_offset_eV": 3.65, "work_of_separation_J_per_m2": 1.65, "shortest_distance_across_A": 2.58, "interface_dipole_eV": 0.36, "alignment": "staggered (type II), with the lower conduction edge in Ba₂ZrS₄ and the higher valence edge in ScAlN₂"}, "standard_errors": {"valence_offset_eV": 0.2, "conduction_offset_eV": 0.2, "interface_dipole_eV": 0.2}, "definitions": {"valence_offset_eV": "The film's valence edge less the substrate's.", "conduction_offset_eV": "The film's conduction edge less the substrate's.", "work_of_separation_J_per_m2": "The energy to part the interface into two relaxed slabs, with the film still strained.", "shortest_distance_across_A": "The shortest distance between an atom of the substrate and one of the film.", "interface_dipole_eV": "How far joining raises the film's levels against the substrate's, from where a common vacuum level puts them.", "standard_errors": "Rough allowances for tied endings, a field in a slab, charge in r²SCAN's bands or a semimetal's gap on the k-mesh. They aren't statistical, and leave out the method's own error."}, "search": ["the learned potential PET-MAD, with D3's dispersion, relaxed 32 placings, and has a work of separation of 1.77 J/m² for this one", "Ba₂ZrS₄ ends, before relaxing and in one cell of its face, in S, Ba at 0.3 Å, ZrS₂ at 2.6 Å", "ScAlN₂ ends, before relaxing and in one cell of its face, in ScN, AlN at 1.0 Å, AlN at 2.8 Å", "ScAlN₂'s indices are on its ordered cell's axes, and its (010) is the (10-10) face of its parent wurtzite"], "other_endings": [], "bonding": "shortest distance across 2.58 Å (Sc–S, the film's atom first); contacts within 1.17 times their covalent radii and 0.7 Å of both atoms' shortest: Sc–S 8.1 per nm² at 2.58–3.12 Å, N–Ba 6.1 per nm² at 2.71–2.91 Å, Al–Ba 2.0 per nm² at 3.35 Å", "structure": {"cell_A": [[4.958, 0.0, 0.0], [0.0, 9.917, 0.0], [0.0, 0.0, 57.6]], "symbols": "S Ba Zr S S Ba S S Ba Zr S S Ba S S Ba Zr S S Ba S S Ba Zr S S Ba S S Ba Zr S S Ba S S Ba Zr S S Ba S Sc N Al N N Al N Sc Sc N Al N N Al N Sc Sc N Al N N Al N Sc Sc N Al N N Al N Sc Sc N Al N N Al N Sc Sc N Al N N Al N Sc Sc N Al N N Al N Sc Sc N Al N N Al N Sc Sc N Al N N Al N Sc Sc N Al N N Al N Sc Sc N Al N N Al N Sc Sc N Al N N Al N Sc", "substrate_atoms": 42, "positions_from_the_learned_potential_A": [[4.95, 4.95, 6.51], [2.49, 2.48, 6.94], [0.0, 4.96, 9.04], [2.48, 4.96, 9.08], [0.01, 2.48, 9.08], [2.48, 2.48, 11.32], [0.0, 0.0, 11.66], [2.48, 2.48, 14.38], [0.0, 0.0, 14.73], [2.48, 2.48, 16.96], [4.96, 2.48, 16.96], [2.48, 4.96, 16.96], [4.96, 4.96, 19.2], [2.48, 2.48, 19.54], [4.96, 4.96, 22.26], [2.48, 2.48, 22.61], [4.95, 9.91, 24.8], [2.48, 0.07, 24.83], [4.94, 2.48, 25.13], [2.43, 2.53, 27.27], [0.03, 9.53, 27.4], [4.95, 9.91, 6.51], [2.49, 7.44, 6.94], [0.0, 9.91, 9.04], [2.48, 9.91, 9.08], [0.01, 7.44, 9.08], [2.48, 7.44, 11.32], [0.0, 4.96, 11.66], [2.48, 7.44, 14.38], [0.0, 4.96, 14.73], [2.48, 7.44, 16.96], [4.96, 7.44, 16.96], [2.48, 9.92, 16.96], [4.96, 9.92, 19.2], [2.48, 7.44, 19.54], [4.96, 9.92, 22.26], [2.48, 7.44, 22.61], [4.95, 4.97, 24.79], [2.48, 4.9, 24.82], [4.95, 7.44, 24.68], [2.47, 7.44, 26.9], [0.04, 5.32, 27.39], [2.25, 4.15, 51.09], [0.21, 4.15, 51.07], [4.73, 5.8, 50.23], [2.81, 5.8, 50.08], [0.32, 5.8, 48.42], [2.19, 5.8, 48.3], [2.6, 4.15, 47.39], [4.76, 4.15, 47.34], [2.28, 4.15, 45.28], [0.12, 4.15, 45.23], [4.67, 5.8, 44.3], [2.79, 5.8, 44.18], [0.32, 5.8, 42.53], [2.19, 5.8, 42.41], [2.6, 4.15, 41.48], [4.76, 4.15, 41.44], [2.28, 4.15, 39.36], [0.12, 4.15, 39.32], [4.67, 5.8, 38.39], [2.79, 5.8, 38.26], [0.32, 5.8, 36.62], [2.19, 5.8, 36.49], [2.6, 4.15, 35.56], [4.76, 4.15, 35.52], [2.28, 4.16, 33.45], [0.12, 4.15, 33.41], [4.67, 5.82, 32.49], [2.8, 5.81, 32.36], [0.34, 5.85, 30.74], [2.24, 5.8, 30.55], [2.64, 4.1, 29.71], [4.73, 4.21, 29.7], [2.25, 7.46, 51.09], [0.21, 7.45, 51.07], [4.73, 9.11, 50.23], [2.81, 9.11, 50.08], [0.32, 9.11, 48.42], [2.19, 9.11, 48.3], [2.6, 7.46, 47.39], [4.76, 7.46, 47.34], [2.28, 7.45, 45.28], [0.12, 7.46, 45.23], [4.67, 9.1, 44.3], [2.79, 9.11, 44.18], [0.32, 9.1, 42.53], [2.19, 9.1, 42.41], [2.6, 7.46, 41.48], [4.76, 7.45, 41.44], [2.28, 7.45, 39.36], [0.12, 7.46, 39.32], [4.67, 9.1, 38.39], [2.79, 9.11, 38.26], [0.32, 9.1, 36.62], [2.19, 9.1, 36.49], [2.6, 7.46, 35.56], [4.76, 7.45, 35.52], [2.28, 7.46, 33.44], [0.12, 7.46, 33.43], [4.67, 9.09, 32.49], [2.8, 9.1, 32.35], [0.33, 9.06, 30.74], [2.24, 9.11, 30.54], [2.67, 7.45, 29.63], [4.79, 7.46, 29.57], [2.25, 0.85, 51.09], [0.21, 0.84, 51.07], [4.73, 2.5, 50.23], [2.81, 2.5, 50.08], [0.32, 2.5, 48.42], [2.19, 2.5, 48.3], [2.6, 0.85, 47.39], [4.76, 0.85, 47.34], [2.28, 0.84, 45.28], [0.12, 0.85, 45.23], [4.67, 2.49, 44.3], [2.79, 2.49, 44.18], [0.32, 2.49, 42.53], [2.19, 2.49, 42.41], [2.6, 0.84, 41.48], [4.76, 0.84, 41.44], [2.28, 0.84, 39.36], [0.12, 0.85, 39.32], [4.67, 2.49, 38.39], [2.79, 2.49, 38.26], [0.32, 2.49, 36.62], [2.19, 2.49, 36.49], [2.6, 0.84, 35.56], [4.76, 0.84, 35.52], [2.28, 0.83, 33.45], [0.12, 0.84, 33.41], [4.67, 2.49, 32.48], [2.79, 2.5, 32.42], [0.31, 2.49, 30.7], [2.21, 2.49, 30.64], [2.64, 0.89, 29.7], [4.73, 0.78, 29.69]], "relaxed_positions_A": [[4.95, 4.95, 6.51], [2.49, 2.48, 6.94], [0.0, 4.96, 9.04], [2.48, 4.96, 9.08], [0.01, 2.48, 9.08], [2.48, 2.48, 11.32], [0.0, 0.0, 11.66], [2.48, 2.48, 14.38], [0.0, 0.0, 14.73], [2.48, 2.48, 16.96], [4.96, 2.48, 16.96], [2.48, 4.96, 16.96], [4.96, 4.96, 19.2], [2.48, 2.48, 19.54], [4.96, 4.96, 22.26], [2.48, 2.48, 22.61], [4.95, 9.91, 24.82], [2.48, 0.05, 24.81], [4.93, 2.48, 25.1], [2.42, 2.51, 27.31], [0.04, 9.57, 27.4], [4.95, 9.91, 6.51], [2.49, 7.44, 6.94], [0.0, 9.91, 9.04], [2.48, 9.91, 9.08], [0.01, 7.44, 9.08], [2.48, 7.44, 11.32], [0.0, 4.96, 11.66], [2.48, 7.44, 14.38], [0.0, 4.96, 14.73], [2.48, 7.44, 16.96], [4.96, 7.44, 16.96], [2.48, 9.92, 16.96], [4.96, 9.92, 19.2], [2.48, 7.44, 19.54], [4.96, 9.92, 22.26], [2.48, 7.44, 22.61], [4.95, 4.96, 24.81], [2.48, 4.92, 24.8], [4.95, 7.44, 24.7], [2.48, 7.44, 26.95], [0.04, 5.29, 27.39], [2.25, 4.15, 51.12], [0.22, 4.15, 51.1], [4.73, 5.8, 50.26], [2.82, 5.8, 50.11], [0.33, 5.8, 48.45], [2.2, 5.81, 48.33], [2.61, 4.15, 47.42], [4.77, 4.15, 47.37], [2.29, 4.15, 45.31], [0.12, 4.15, 45.26], [4.68, 5.8, 44.33], [2.8, 5.8, 44.21], [0.32, 5.8, 42.56], [2.2, 5.8, 42.44], [2.61, 4.15, 41.51], [4.77, 4.15, 41.46], [2.29, 4.15, 39.39], [0.12, 4.15, 39.35], [4.68, 5.8, 38.41], [2.8, 5.8, 38.29], [0.32, 5.8, 36.65], [2.2, 5.8, 36.52], [2.61, 4.15, 35.59], [4.77, 4.15, 35.55], [2.29, 4.16, 33.48], [0.13, 4.15, 33.43], [4.67, 5.82, 32.52], [2.8, 5.81, 32.38], [0.32, 5.85, 30.76], [2.23, 5.8, 30.57], [2.64, 4.1, 29.72], [4.73, 4.21, 29.73], [2.25, 7.46, 51.12], [0.22, 7.46, 51.1], [4.73, 9.11, 50.26], [2.82, 9.11, 50.11], [0.33, 9.11, 48.45], [2.2, 9.11, 48.33], [2.61, 7.46, 47.42], [4.77, 7.46, 47.37], [2.29, 7.45, 45.31], [0.12, 7.46, 45.26], [4.68, 9.1, 44.33], [2.8, 9.11, 44.21], [0.32, 9.11, 42.56], [2.2, 9.1, 42.44], [2.61, 7.46, 41.51], [4.77, 7.45, 41.46], [2.29, 7.45, 39.39], [0.12, 7.46, 39.35], [4.68, 9.1, 38.41], [2.8, 9.11, 38.29], [0.32, 9.11, 36.65], [2.2, 9.1, 36.52], [2.61, 7.46, 35.59], [4.77, 7.45, 35.55], [2.29, 7.45, 33.47], [0.13, 7.45, 33.45], [4.67, 9.09, 32.52], [2.8, 9.1, 32.38], [0.32, 9.06, 30.76], [2.23, 9.11, 30.57], [2.66, 7.45, 29.65], [4.79, 7.46, 29.62], [2.25, 0.85, 51.12], [0.22, 0.84, 51.1], [4.73, 2.5, 50.26], [2.82, 2.5, 50.11], [0.33, 2.5, 48.45], [2.2, 2.5, 48.33], [2.61, 0.85, 47.42], [4.77, 0.85, 47.37], [2.29, 0.84, 45.31], [0.12, 0.85, 45.26], [4.68, 2.49, 44.33], [2.8, 2.5, 44.21], [0.32, 2.49, 42.56], [2.2, 2.49, 42.44], [2.61, 0.84, 41.51], [4.77, 0.84, 41.46], [2.29, 0.84, 39.39], [0.12, 0.85, 39.35], [4.68, 2.49, 38.41], [2.8, 2.5, 38.29], [0.32, 2.49, 36.65], [2.2, 2.49, 36.52], [2.61, 0.84, 35.59], [4.77, 0.84, 35.55], [2.28, 0.83, 33.48], [0.13, 0.84, 33.43], [4.67, 2.49, 32.51], [2.79, 2.5, 32.43], [0.31, 2.49, 30.72], [2.2, 2.49, 30.66], [2.64, 0.89, 29.72], [4.73, 0.78, 29.72]], "largest_force_eV_per_A": 0.046}, "notes_on_the_results": {"warnings": ["In r²SCAN's narrower gaps the two crystals' bands overlap, so charge that passes between them may make the offsets too small."]}, "run_times": ["structure search with the learned potential PET-MAD and D3 (138 atoms): 175 s on 16 vCPUs (Intel Xeon).", "r²SCAN+rVV10 potentials and edges of a bulk crystal in our DFT code, 2 runs (7 to 8 atoms): 4 to 7 s each on 16 vCPUs (AMD EPYC).", "HSE06 band edges of a bulk crystal in our DFT code, 2 runs (7 to 8 atoms): 5 to 10 s each on 16 vCPUs (AMD EPYC).", "r²SCAN+rVV10 relaxation of a slab in our DFT code, 3 runs (42 to 138 atoms): 16 to 302 s each on 16 vCPUs (AMD EPYC, Intel Xeon).", "r²SCAN+rVV10 single point of a slab in our DFT code, 3 runs (42 to 138 atoms): 12 to 128 s each on 16 vCPUs (AMD EPYC, Intel Xeon)."]}